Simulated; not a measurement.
{"formula": "Mn4P3", "space_group": "C2/m", "property": "orbital make-up of the electronic states", "method": {"name": "r²SCAN, with Löwdin's projections of the states", "program": "our DFT code", "known_error": "In our tests on 61 crystals, our DFT code and VASP agreed within 0.05 eV on a centre and 1 point on a share nine times in ten, but another choice of orbitals often changes a share by 10 to 60% of itself, and typically moves a centre by 0.1 eV, or by 0.3 for an early metal's d and 0.7 for a metal's p."}, "notes": ["Our DFT code projects the states on free atoms' orbitals, made orthogonal by Löwdin's method, and our own script averages over energy, so counts and shares are approximate.", "A shell's centre is the mean energy of the middle 80% of its filled states, over all its element's atoms, and its marks are the means around their 10% and 90% points. Its count includes its share of the bonds, so a formally empty shell has one too.", "Energies are from the Fermi level, and states are counted down to −12 eV, or −17 for P 3p. A shell may have gaps between its marks, so its centre is a mean and needn't be a level. Weight in a distant band can pull a mark far out, and the centre too.", "Densities of states are of both spins, and are converged to about 5%, except beside narrow peaks and in dips. Those at the Fermi level are averaged over about 0.1 eV, so beside a steep edge they take in its tail.", "The rest of the states lies in shells that aren't named, such as most elements' outer s, or in no orbital, as between the atoms. Most metals' empty p shells aren't projected on, so their neighbours' counts and shares take in part of that weight.", "The remaining notes are on the crystal's structure and ground state.", "r²SCAN can give a metal moments that are too large, or that the real one lacks, and can choose the wrong order.", "r²SCAN's large moments on Mn made several metals' volumes over 5% too large in our tests."], "structure": {"cell": {"a": 12.918, "b": 3.34, "c": 8.953, "beta": 100.11}, "sites": [["Mn", "2a", 0, 0, 0], ["Mn", "2c", 0, 0, 0.5], ["Mn", "4i", 0.2191, 0, 0.1674], ["Mn", "4i", 0.3378, 0, 0.5702], ["Mn", "4i", 0.434, 0, 0.2621], ["P", "4i", 0.0643, 0, 0.2706], ["P", "4i", 0.1755, 0, 0.6473], ["P", "4i", 0.3616, 0, 0.0097]], "relaxed_in": "r²SCAN", "starting_structure": "a guess, made by putting other elements into another crystal's structure, and relaxing or resizing it with learned potentials"}, "values": {"filled_shells": {"Mn 3d": {"electrons_per_atom": 5.7, "centre_eV": -2.96, "lower_mark_eV": -5.3, "upper_mark_eV": -0.9}, "P 3p": {"electrons_per_atom": 4.0, "centre_eV": -4.54, "lower_mark_eV": -6.8, "upper_mark_eV": -1.6}}, "states_at_the_fermi_level_per_eV_per_atom": 0.42, "mean_states_per_eV_per_atom_in_ranges_from_the_fermi_level": {"−1.5 to 0 eV": 0.55, "−0.3 to 0 eV": 0.46, "0 to 0.3 eV": 0.44, "0 to 1.5 eV": 0.63}, "shares_at_the_fermi_level_percent": {"Mn 3d": 73, "P 3p": 17, "the rest": 10}, "states_at_the_fermi_level_per_eV_per_atom_of_its_element": {"Mn 3d": 0.54, "P 3p": 0.17}}, "ground_state": {"method": "r²SCAN", "program": "our DFT code", "energy_above_hull_meV_per_atom": 2, "magnetic_order": "antiferromagnetic"}, "notes_on_the_results": {"notes": ["Within 1.5 eV of the Fermi level the density of states, per eV and atom and averaged over about 0.1 eV, is highest (0.82) at the upper end of that range. Within 1.5 eV of the Fermi level it is lowest (0.41) at +0.10 eV."]}, "run_times": {"this_property": ["Our DFT code, r²SCAN single point with density of states (28 atoms, 132 k-points, 960-point k-mesh for the density of states, spin-polarised): 8.7 min on 16 vCPUs (Intel Xeon)."]}}